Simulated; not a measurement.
{"formula": "ScV6Sn6", "space_group": "P6/mmm", "property": "plasma frequency and Fermi velocity", "method": {"name": "r²SCAN", "program": "The DFT code and BoltzTraP2 26.3.1", "known_error": "In our tests on 28 metals, its plasma frequencies missed the measured ones by 13% in the median and were mostly too high, most of all in the magnets Fe and FeSn, at 1.7 and 2.6 times the measured."}, "notes": ["BoltzTraP2 interpolated the bands from 488 irreducible k-points. The sums over the Fermi surface are at 300 K, without spin–orbit coupling. The plasma frequency is Drude's, unscreened. All electrons are taken to have one mean free path λ, which isn't calculated. Correlations that make electrons heavier are left out."], "structure": {"cell": {"a": 5.432, "c": 9.204}, "sites": [["Sc", "1a", 0, 0, 0], ["V", "6i", 0.5, 0, 0.2478], ["Sn", "2c", "1/3", "2/3", 0], ["Sn", "2d", "1/3", "2/3", 0.5], ["Sn", "2e", 0, 0, 0.3199]], "relaxed_in": "r²SCAN", "starting_structure": "a guess, made by putting other elements into another crystal's structure, and relaxing or resizing it with learned potentials"}, "values": {"plasma_frequency_eV": 2.03, "rms_fermi_velocity_1e5_m_per_s": 3.26, "resistivity_times_mean_free_path_1e-16_ohm_m2": 41.5, "lowest_plasma_frequency_eV": 1.98, "highest_plasma_frequency_eV": 2.11, "resistivity_times_mean_free_path_along_best_axis_1e-16_ohm_m2": 35.0, "resistivity_times_mean_free_path_along_worst_axis_1e-16_ohm_m2": 45.8}, "ground_state": {"method": "r²SCAN", "program": "dft", "energy_above_hull_meV_per_atom": 0, "magnetic_order": "none"}, "notes_on_the_results": {"notes": ["The plasma frequency is 1.98 eV in the ab plane and 2.11 along c, with a root mean square of 2.03. On their own k-mesh, these sums have 0.27 states per eV and atom at the Fermi level.", "The resistivity times λ is 45.8 × 10⁻¹⁶ Ω m² in the ab plane and 35.0 along c, with a harmonic mean of 41.5."]}, "run_times": {"this_property": ["r²SCAN single point with band energies (13 atoms, 245 k-points, bands at 36 k-points): 19 s on 4 vCPUs (AMD EPYC).", "r²SCAN single point with band energies, 6 runs (13 atoms, 245 k-points): from 9 s (bands at 76 k-points) to 29 s (bands at 488 k-points) on 16 vCPUs (AMD EPYC), summing to 2.0 min.", "BoltzTraP2, band interpolation and Boltzmann transport, 4 runs (13 atoms, 9 bands): from 4 s (36 irreducible k-points) to 6 s (488 irreducible k-points) on 4 vCPUs (AMD EPYC), summing to 18 s.", "Together these used 35 vCPU-minutes."]}}